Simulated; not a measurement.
{"title": "Ordered monolayers of R–SH (R = undecyl) on bare Rh(111)", "method": "Plane-wave PAW DFT in VASP 6.6.1, at 0 K with no vibrations. rev-vdW-DF2 relaxed the structures, and r²SCAN+rVV10, optB88-vdW and BEEF-vdW are single points on those. The three vdW-DFs use VASP's recommended PAW datasets at 500 eV, and r²SCAN+rVV10 harder ones at 600 eV. The single points have real-space projectors, a dipole correction and on a metal a finer mesh of k-points than the relaxations. Smearing is Gaussian, of 0.15 eV on a metal and otherwise 0.03, and energies are extrapolated to none. At each density, rigid molecules with extended chains were packed from random starts, the learned potential PET-MAD-S with D3 relaxed and varied the best of those, and DFT relaxed the lowest few. The free molecule is the lowest of up to four conformers, with its chain extended.", "known_errors": "This kind of calculation missed our marks against measured monolayers, each of which was compared at its measured density, or else at the one with the lowest energy per molecule. For 33 layers the change of work function was off by 0.5 to 0.6 eV (69 to 87%, by the functional), mostly too negative, which is about as poor as guessing one value. Only 8 of those were measured from a clean face, and there rev-vdW-DF2 was off by 0.4 eV (56%). The tilts of 22 were off by 23° (109%), mostly too large. The thicknesses of 13 were off by 18%, and the densities of 18 by 19%, both mostly too small. The energies are unchecked. A second, harder search of 55 random layers found a packing over 0.1 eV lower for 3 of them, by up to 0.3 eV (16%). It moved their changes of work function, which depend strongly on the packing, by about 0.14 eV (12%) on average, and by up to 1.6 eV. Finer k-points moved 16 layers' energies by at most 0.02 eV (0.3% on average). The layer is a perfect crystal with at most three molecules in its cell, on a flat face. So small a cell can space the heads unevenly, which overstates a layer's crowding. A real layer has disordered chains, domains and pinholes, and may rebuild the face, as thiolates do on Cu, Ag and Au by binding adatoms. The search started from the stated form of the head, with acidic protons free to move, so another form may be lower. No barrier to forming the layer, or to its falling apart, was calculated. The energies leave out the entropy that a gas loses on binding, and any solvent, so they don't by themselves say which density forms. ", "face": {"name": "bare Rh(111)", "made": "The slab was cut from the bulk crystal, with 4 atomic layers. The lowest 2 are held at the bulk's places. It keeps the lattice constants of r²SCAN+rVV10, and was relaxed again in each layer's own cell.", "caveat": "In r²SCAN+rVV10 this slab is slightly lower with weak magnetic moments, which are probably an artefact of the functional."}, "molecule": {"formula": "C₁₁H₂₄S", "smiles": "SCCCCCCCCCCC", "R": "undecyl"}, "equation": "R–SH → RS* + ½ H₂", "notation": "* marks what is on the face, and a negative energy is downhill from the clean face and the gas. A tilt is from the face's normal, and the thickness runs from the clean face's highest atom to each molecule's highest, both other than H, and is averaged over the cell's molecules. The change of work function is that of the vacuum level over the face, against that under the slab.", "layers": [{"molecules_per_nm²": 5.36, "area_per_molecule_Å²": 18.6, "molecules_in_the_cell": 1, "k_points": "10×10", "energy_of_the_equation_per_molecule_eV": {"rev-vdW-DF2": -2.67, "r²SCAN+rVV10": -2.83, "optB88-vdW": -2.98, "BEEF-vdW": -2.22}, "energy_per_area_in_rev-vdW-DF2_eV_per_nm²": -14.3, "change_of_work_function_eV": {"rev-vdW-DF2": -2.02, "r²SCAN+rVV10": -1.97, "optB88-vdW": -1.97, "BEEF-vdW": -1.81}, "work_function_of_the_clean_slab_eV": {"rev-vdW-DF2": 5.46, "r²SCAN+rVV10": 5.25, "optB88-vdW": 5.47, "BEEF-vdW": 5.36}, "tilt_of_each_tail_degrees": [2], "thickness_Å": 16.0, "gauche_bonds_within_the_cell's_tails": 0, "each_molecule's_bonds_to_the_face_Å": ["S–Rh 2.29, S–Rh 2.29, S–Rh 2.78"], "packings_relaxed_with_the_potential": 52, "DFT's_other_packings_above_it_eV_per_molecule": [0.01, 0.01]}, {"molecules_per_nm²": 4.6, "area_per_molecule_Å²": 21.7, "molecules_in_the_cell": 2, "k_points": "5×9", "energy_of_the_equation_per_molecule_eV": {"rev-vdW-DF2": -2.83, "r²SCAN+rVV10": -3.03, "optB88-vdW": -3.14, "BEEF-vdW": -2.18}, "energy_per_area_in_rev-vdW-DF2_eV_per_nm²": -13.0, "change_of_work_function_eV": {"rev-vdW-DF2": -1.73, "r²SCAN+rVV10": -1.67, "optB88-vdW": -1.69, "BEEF-vdW": -1.54}, "work_function_of_the_clean_slab_eV": {"rev-vdW-DF2": 5.46, "r²SCAN+rVV10": 5.25, "optB88-vdW": 5.47, "BEEF-vdW": 5.36}, "tilt_of_each_tail_degrees": [37, 37], "thickness_Å": 13.1, "gauche_bonds_within_the_cell's_tails": 0, "each_molecule's_bonds_to_the_face_Å": ["S–Rh 2.29, S–Rh 2.29", "S–Rh 2.29, S–Rh 2.31, S–Rh 2.83"], "packings_relaxed_with_the_potential": 80, "DFT's_other_packings_above_it_eV_per_molecule": [0.0, 0.03]}, {"molecules_per_nm²": 4.02, "area_per_molecule_Å²": 24.9, "molecules_in_the_cell": 1, "k_points": "9×9", "energy_of_the_equation_per_molecule_eV": {"rev-vdW-DF2": -2.89, "r²SCAN+rVV10": -3.09, "optB88-vdW": -3.2, "BEEF-vdW": -2.24}, "energy_per_area_in_rev-vdW-DF2_eV_per_nm²": -11.6, "change_of_work_function_eV": {"rev-vdW-DF2": -1.6, "r²SCAN+rVV10": -1.53, "optB88-vdW": -1.56, "BEEF-vdW": -1.41}, "work_function_of_the_clean_slab_eV": {"rev-vdW-DF2": 5.47, "r²SCAN+rVV10": 5.24, "optB88-vdW": 5.46, "BEEF-vdW": 5.36}, "tilt_of_each_tail_degrees": [46], "thickness_Å": 11.9, "gauche_bonds_within_the_cell's_tails": 0, "each_molecule's_bonds_to_the_face_Å": ["S–Rh 2.29, S–Rh 2.29, S–Rh 2.91"], "packings_relaxed_with_the_potential": 58, "DFT's_other_packings_above_it_eV_per_molecule": [0.01, 0.09]}], "between_the_densities": {"molecules_per_nm²_with_the_lowest_energy_per_molecule": {"rev-vdW-DF2": 4.02, "r²SCAN+rVV10": 4.02, "optB88-vdW": 4.02, "BEEF-vdW": 4.02}, "one_density_is_within_0.05_eV_of_the_lowest_in_every_method": true, "energy_of_each_added_molecule_eV": {"from 4.02 to 4.60 per nm²": {"rev-vdW-DF2": -2.4, "r²SCAN+rVV10": -2.6, "optB88-vdW": -2.8, "BEEF-vdW": -1.7}, "from 4.60 to 5.36 per nm²": {"rev-vdW-DF2": -1.7, "r²SCAN+rVV10": -1.6, "optB88-vdW": -2.0, "BEEF-vdW": -2.5}}, "note": "An added molecule's energy is a small difference between two layers, which magnifies their errors several times."}, "structure_of_one_layer": {"molecules_per_nm²": 4.6, "cell_Å": [[-6.696, -6.959, 0.0], [4.018, -2.32, 0.0], [0.0, 0.0, 42.0]], "atoms_Å": ["Rh 2.68 -3.09 1.00 held", "Rh 0.00 -1.55 3.19 held", "Rh 1.34 -2.33 5.37", "Rh 2.68 -3.08 7.62", "Rh 0.00 -3.09 1.00 held", "Rh 1.34 -3.87 3.19 held", "Rh -1.34 -2.33 5.37", "Rh 0.04 -3.11 7.49", "Rh -2.68 -7.73 1.00 held", "Rh -5.36 -6.19 3.19 held", "Rh -4.02 -6.96 5.36", "Rh -2.69 -7.70 7.50", "Rh 1.34 -0.77 1.00 held", "Rh 2.68 -1.55 3.19 held", "Rh -0.00 -0.01 5.35", "Rh 1.33 -0.73 7.62", "Rh -1.34 -5.41 1.00 held", "Rh 0.00 -6.19 3.19 held", "Rh -2.68 -4.64 5.35", "Rh -1.36 -5.43 7.60", "Rh -4.02 -5.41 1.00 held", "Rh -2.68 -6.19 3.19 held", "Rh -1.34 -6.96 5.36", "Rh -4.05 -5.41 7.52", "Rh -2.68 -3.09 1.00 held", "Rh -1.34 -3.87 3.19 held", "Rh 0.01 -4.65 5.38", "Rh -2.68 -3.09 7.64", "S -2.68 -10.06 9.48", "C -2.87 -8.49 10.45", "C -1.70 -8.24 11.39", "C -2.04 -7.17 12.42", "C -0.90 -6.88 13.39", "C -1.27 -5.87 14.48", "C -0.13 -5.56 15.44", "C -0.49 -4.55 16.53", "C 0.67 -4.23 17.47", "C 0.32 -3.23 18.57", "C 1.50 -2.88 19.47", "C 1.13 -1.89 20.58", "H -3.03 -7.63 9.77", "H -3.81 -8.64 11.00", "H -1.42 -9.18 11.91", "H -0.81 -7.94 10.80", "H -2.93 -7.50 13.00", "H -2.35 -6.24 11.90", "H -0.03 -6.50 12.82", "H -0.57 -7.82 13.87", "H -1.62 -4.93 14.01", "H -2.14 -6.25 15.06", "H 0.74 -5.18 14.86", "H 0.22 -6.50 15.92", "H -0.85 -3.62 16.06", "H -1.34 -4.94 17.12", "H 1.04 -5.17 17.93", "H 1.52 -3.84 16.87", "H -0.51 -3.64 19.18", "H -0.08 -2.30 18.10", "H 1.90 -3.80 19.92", "H 2.31 -2.46 18.85", "H 2.01 -1.62 21.19", "H 0.72 -0.95 20.16", "H 0.37 -2.31 21.25", "S -2.24 -4.44 9.46", "C -0.84 -3.99 10.59", "C -1.27 -3.04 11.70", "C -0.10 -2.71 12.63", "C -0.44 -1.67 13.69", "C 0.73 -1.36 14.63", "C 0.39 -0.32 15.69", "C 1.55 -0.01 16.64", "C 1.18 1.00 17.73", "C 2.33 1.31 18.69", "C 1.94 2.30 19.78", "C 3.09 2.63 20.74", "H -0.47 -4.95 10.98", "H -0.02 -3.55 9.98", "H -1.67 -2.12 11.25", "H -2.09 -3.50 12.28", "H 0.75 -2.33 12.01", "H 0.27 -3.64 13.11", "H -1.30 -2.03 14.29", "H -0.79 -0.74 13.20", "H 1.07 -2.29 15.12", "H 1.59 -1.00 14.03", "H -0.48 -0.68 16.29", "H 0.05 0.61 15.21", "H 1.90 -0.95 17.11", "H 2.41 0.37 16.05", "H 0.83 1.94 17.26", "H 0.32 0.61 18.31", "H 3.19 1.72 18.11", "H 2.70 0.38 19.15", "H 1.56 3.23 19.32", "H 1.09 1.88 20.36", "H 2.78 3.36 21.50", "H 3.45 1.73 21.26", "H 3.94 3.06 20.19"]}, "run_times": ["rev-vdW-DF2 relaxation of a molecule in VASP, with the learned potential PET-MAD-S choosing the steps, 2 runs (36 atoms): 299 to 651 s each on 32 vCPUs (AMD EPYC).", "single points of a molecule in VASP, in rev-vdW-DF2, optB88-vdW, BEEF-vdW (36 atoms): 422 s on 32 vCPUs (AMD EPYC).", "single points of a molecule in VASP, in r²SCAN+rVV10 (36 atoms): 440 s on 32 vCPUs (AMD EPYC).", "rev-vdW-DF2 relaxation of a molecule in VASP, with the learned potential PET-MAD-S choosing the steps (2 atoms): 160 s on 8 vCPUs (AMD EPYC).", "single points of a molecule in VASP, in rev-vdW-DF2, optB88-vdW, BEEF-vdW (2 atoms): 206 s on 8 vCPUs (AMD EPYC).", "single points of a molecule in VASP, in r²SCAN+rVV10 (2 atoms): 183 s on 8 vCPUs (AMD EPYC).", "search over packings with the learned potential PET-MAD-S and D3, 2 runs (47 to 51 atoms): 222 to 225 s each on 16 vCPUs (AMD EPYC).", "rev-vdW-DF2 relaxation in VASP, with the learned potential PET-MAD-S choosing the steps, 10 runs (12 to 47 atoms): 917 to 4,140 s each on 16 vCPUs (AMD EPYC, Intel Xeon).", "single points in VASP, in rev-vdW-DF2, optB88-vdW, BEEF-vdW, 5 runs (12 to 47 atoms): 2,580 to 6,991 s each on 16 vCPUs (AMD EPYC, Intel Xeon).", "single points in VASP, in r²SCAN+rVV10, 6 runs (12 to 98 atoms): 2,973 to 14,069 s each on 32 vCPUs (AMD EPYC, Intel Xeon).", "single points in VASP, in rev-vdW-DF2, with spin (47 atoms): 1,410 s on 16 vCPUs (Intel Xeon).", "search over packings with the learned potential PET-MAD-S and D3 (98 atoms): 471 s on 32 vCPUs (AMD EPYC).", "rev-vdW-DF2 relaxation in VASP, with the learned potential PET-MAD-S choosing the steps, 6 runs (51 to 98 atoms): 1,093 to 6,437 s each on 32 vCPUs (AMD EPYC, Intel Xeon).", "single points in VASP, in rev-vdW-DF2, optB88-vdW, BEEF-vdW, 3 runs (51 to 98 atoms): 2,233 to 7,282 s each on 32 vCPUs (AMD EPYC).", "single points in VASP, in rev-vdW-DF2, with spin, 2 runs (51 to 98 atoms): 1,011 to 3,313 s each on 32 vCPUs (AMD EPYC)."]}